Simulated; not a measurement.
{"property": "nucleation of a metal on a surface: a small cluster, flat against heaped", "metal": "Re", "atoms": 6, "substrate": "Mo(110)", "series": ["Re clusters on Mo(110), by the number of atoms", "Clusters of 6 atoms on Mo(110), by the metal", "Clusters of 6 Re atoms, by the substrate"], "slab": "The slab was cut from the bulk crystal, and its lowest 48 atoms are held. Its cell has 96 atoms.", "method": "Plane-wave PAW DFT, with a dipole correction, a 3×3 k-mesh and 0.15 eV of Gaussian smearing, from which the energies are extrapolated to none. r²SCAN+rVV10 (cutoff 450 eV) chose the structures. RPBE (420 eV) and PBEsol (420 eV) relaxed those again wherever they give a value, with no wider search. Each of these has its own lattice constant. In the DFT code each final energy had a search for lower electronic states with collinear spins, which doesn't try every magnetic order. There is no spin–orbit, zero-point or thermal term, and no vibrations were calculated. The free atom is in each method's lowest state, which needn't be the real atom's.", "search": "The learned potentials PET-MAD-S v1.6.0 and PET-OMat-S v1.0.0 (with D3) relaxed 200 random, grown and altered starts, and any that split or came within 4.3 Å of its periodic image was dropped. r²SCAN+rVV10 at 450 eV on a 2×2 k-mesh shifted off Γ began to relax 21 of their low structures, and went on with 6, of which 2 had the full settings. A potential also chose some of the relaxations' steps, but every structure here ends on DFT's own forces (at most 0.06 eV/Å, or 0.08 in the other relaxed methods).", "definitions": "A cluster is heaped if an atom sits on top of others, or stands over 1.2 Å above one and clearly further from the slab, so an upright one counts. Any other is called flat, and can be tilted, puckered or even three-dimensional. Either may be a saddle. One under which a bond of the slab has parted counts apart, as reacted. Reactions, alloying and defects weren't searched for. But for their difference, the energies are of the lower of flat and heaped, and a positive binding is a gain.", "known_errors": "This method missed our own marks against measurements. In r²SCAN+rVV10, dimers' binding on metals had a median error of 47% (0.09 eV; always guessing the measured median gives 34%), too strong in 6 of 14, with the right sign in 10 of 11 changes over 0.1 eV. Lone atoms' binding, nearly all on metals, had a median error of 26% (0.53 eV; always guessing the measured median gives 15%), too strong in 21 of 26, with the right sign in 48 of 62 changes over 0.1 eV. Whether the flat cluster of six is the lower gave the observed wetting in 50 of 59 pairs, and wrongly said 'wets' in 9 and 'does not wet' in 0, while guessing that metals alone are wetted gets 50. No nitride, silica or passivated face was among these. A search of twice the effort from another seed, on 25 random pairs of this sort, ended over 0.1 eV lower for 8 of 129 structures and as much higher for 1 (by at most 1.2 eV, or 11% of that one's binding against free atoms). It found 6 forms that the first hadn't, and missed 3. With a denser mesh (and a metal one layer thicker) or a wider sheet, the binding per atom of 12 clusters of four against free atoms moved by at most 0.09 eV (2%). Heaped less flat moved by at most 0.11 eV (10% of its mean size), but for one case whose new search missed the lowest heap, by 2.0 eV.", "energies_eV": {"heaped less flat, for the whole cluster (positive if flat is lower)": {"r²SCAN+rVV10": 1.08, "RPBE": 0.74, "PBEsol": 0.96}, "binding per atom, against lone adatoms": {"r²SCAN+rVV10": 0.45, "RPBE": 0.32, "PBEsol": 0.47}, "binding of the last atom, against a lone adatom": {"r²SCAN+rVV10": 0.83, "RPBE": 0.56, "PBEsol": 0.81}, "energy per atom over the bulk metal": {"r²SCAN+rVV10": 1.01, "RPBE": 0.85, "PBEsol": 1.02}, "binding per atom, against free atoms": {"r²SCAN+rVV10": 6.95, "RPBE": 6.19, "PBEsol": 7.77}, "binding against two clusters, of 4 and 2 atoms": {"r²SCAN+rVV10": 1.18, "RPBE": 0.88, "PBEsol": 1.11}, "binding against two clusters, of 3 and 3 atoms": {"r²SCAN+rVV10": 1.46, "RPBE": 1.04, "PBEsol": 1.46}}, "agreement_on_the_sign": {"heaped less flat, for the whole cluster (positive if flat is lower)": "all 3 methods agree", "binding per atom, against lone adatoms": "all 3 methods agree"}, "structures_in_r²SCAN+rVV10": {"surface_cell_ang": [[10.89, -7.7], [7.26, 10.27]], "flat": {"shape": "planar", "raised_atoms": 0, "distances_between_neighbours_ang": [2.46, 2.5, 2.51, 2.53, 2.54, 2.63, 2.64, 3.06, 3.09], "each_atom's_nearest_in_the_slab_ang": ["Mo 2.57, Mo 2.59, Mo 2.88", "Mo 2.57, Mo 2.60, Mo 2.90", "Mo 2.47, Mo 2.54", "Mo 2.47, Mo 2.53, Mo 2.83", "Mo 2.47, Mo 2.53, Mo 2.82", "Mo 2.48, Mo 2.53"], "heights_over_the_clean_slab's_highest_atom_but_H_ang": [2.04, 2.04, 1.99, 2.02, 2.01, 1.99], "largest_move_of_a_slab_atom_but_H_ang": 0.13, "bader_charge_e": -2.07, "atoms'_Hirshfeld_moments_muB": [0.0, 0.0, 0.0, 0.0, 0.0, 0.0], "moment_of_the_cell_muB": 0.0, "work_function_eV": 4.53, "binding_within_the_cluster_lifted_off_and_frozen_eV": 17.36, "binding_of_that_frozen_cluster_to_the_slab_eV": 24.36, "distance_to_its_periodic_image_ang": 7.3, "atoms_from_its_middle_ang": ["Re -0.32 1.18 0.02", "Re 0.33 -1.20 0.03", "Re -2.21 -1.23 -0.03", "Re -2.96 1.16 0.00", "Re 2.95 -1.15 0.00", "Re 2.21 1.24 -0.02"], "nearest_slab_atoms_ang": ["Mo -1.37 -0.03 -2.01", "Mo -2.24 2.58 -1.89", "Mo 2.25 -2.59 -1.89", "Mo 1.37 0.03 -2.01", "Mo -4.15 0.01 -1.91", "Mo 4.15 -0.01 -1.91", "Mo 3.20 2.57 -1.94", "Mo -3.20 -2.57 -1.94", "Mo -0.46 -2.64 -1.95", "Mo 0.46 2.64 -1.94", "Mo -4.99 2.56 -1.91", "Mo 4.99 -2.56 -1.91"]}, "heaped": {"shape": "three-dimensional", "raised_atoms": 1, "distances_between_neighbours_ang": [2.45, 2.47, 2.47, 2.48, 2.51, 2.54, 2.54, 2.59, 2.66], "each_atom's_nearest_in_the_slab_ang": ["Mo 2.62, Mo 2.63, Mo 2.64", "Mo 2.50, Mo 2.61", "Mo 2.54, Mo 2.72, Mo 2.79", "Mo 2.35, Mo 2.49", "Mo 3.65", "Mo 2.50, Mo 2.55, Mo 2.85"], "heights_over_the_clean_slab's_highest_atom_but_H_ang": [2.06, 2.0, 2.03, 1.96, 3.72, 1.96], "largest_move_of_a_slab_atom_but_H_ang": 0.17, "bader_charge_e": -1.58, "atoms'_Hirshfeld_moments_muB": [0.0, 0.0, 0.0, 0.0, 0.0, 0.0], "moment_of_the_cell_muB": 0.0, "work_function_eV": 4.36, "binding_within_the_cluster_lifted_off_and_frozen_eV": 18.46, "binding_of_that_frozen_cluster_to_the_slab_eV": 22.18, "distance_to_its_periodic_image_ang": 7.5, "atoms_from_its_middle_ang": ["Re -2.24 1.22 -0.23", "Re 0.19 1.68 -0.29", "Re 0.92 -0.76 -0.26", "Re 3.49 -1.03 -0.33", "Re -0.66 0.12 1.43", "Re -1.70 -1.23 -0.33"], "nearest_slab_atoms_ang": ["Mo 2.76 -2.35 -2.13", "Mo 4.58 0.21 -2.19", "Mo 1.01 2.88 -2.32", "Mo -2.71 -2.41 -2.30", "Mo 1.96 0.37 -2.28", "Mo -0.81 0.24 -2.22", "Mo -1.75 2.88 -2.19", "Mo -3.63 0.17 -2.20", "Mo 0.06 -2.43 -2.22", "Mo 5.50 -2.39 -2.20", "Mo -4.41 2.74 -2.16"]}}, "lone_adatom": {"binding_against_the_free_atom_eV": {"r²SCAN+rVV10": 6.51, "RPBE": 5.87, "PBEsol": 7.3}, "in_r²SCAN+rVV10": {"each_atom's_nearest_in_the_slab_ang": ["Mo 2.37, Mo 2.37"], "heights_over_the_clean_slab's_highest_atom_but_H_ang": [1.78], "largest_move_of_a_slab_atom_but_H_ang": 0.12, "bader_charge_e": -0.56, "atoms'_Hirshfeld_moments_muB": [0.0], "moment_of_the_cell_muB": 0.0, "work_function_eV": 4.53}}, "free_atom's_unpaired_electrons": {"r²SCAN+rVV10": 5.0, "RPBE": 5.0, "PBEsol": 5.0}, "bulk_metal_cohesive_energy_eV": {"r²SCAN+rVV10": 7.96, "RPBE": 7.04, "PBEsol": 8.79}, "clean_slab_in_r²SCAN+rVV10": {"work_function_eV": 4.75}, "other_runs": "Those of the lone adatom, the clean slab and the other references are in this pair's record of two atoms, and each smaller cluster's in its own.", "run_times": ["search for a cluster's structures on the learned potential PET-MAD-S v1.6.0 (102 atoms): 272 s on 8 vCPUs (Intel Xeon).", "search for a cluster's structures on the learned potential PET-OMat-S v1.0.0 (102 atoms): 454 s on 8 vCPUs (AMD EPYC).", "r²SCAN+rVV10 points of a first look at a cluster (first steps chosen on PET-MAD-S v1.6.0, corrected to them), in the DFT code, 12 runs (102 atoms): 30 to 45 s each on one H100.", "r²SCAN+rVV10 points of a first look at a cluster (first steps chosen on PET-OMat-S v1.0.0, corrected to them), in the DFT code, 9 runs (102 atoms): 28 to 41 s each on one H100.", "r²SCAN+rVV10 points that relax a cluster (first steps chosen on PET-MAD-S v1.6.0, corrected to them), in the DFT code, 3 runs (102 atoms): 20 to 26 s each on one H100.", "r²SCAN+rVV10 points that relax a cluster (first steps chosen on PET-OMat-S v1.0.0, corrected to them), in the DFT code, 3 runs (102 atoms): 17 to 39 s each on one H100.", "r²SCAN+rVV10 points that relax a cluster, with the search for lower states (first steps chosen on PET-MAD-S v1.6.0, corrected to them), in the DFT code (102 atoms): 72 s on one H100.", "r²SCAN+rVV10 points that relax a cluster, with the search for lower states (first steps chosen on PET-OMat-S v1.0.0, corrected to them), in the DFT code (102 atoms): 53 s on one H100.", "RPBE points that relax a cluster, with the search for lower states (first steps chosen on PET-MAD-S v1.6.0, corrected to them), in the DFT code (102 atoms): 33 s on one H100.", "PBEsol points that relax a cluster, with the search for lower states (first steps chosen on PET-MAD-S v1.6.0, corrected to them), in the DFT code (102 atoms): 36 s on one H100.", "r²SCAN+rVV10 single points of a cluster lifted off its slab, with the search for lower states, in the DFT code, 2 runs (6 atoms): 29 to 31 s each on one H100.", "RPBE points that relax a cluster, with the search for lower states (first steps chosen on PET-OMat-S v1.0.0, corrected to them), in the DFT code (102 atoms): 50 s on one H100.", "PBEsol points that relax a cluster, with the search for lower states (first steps chosen on PET-OMat-S v1.0.0, corrected to them), in the DFT code (102 atoms): 35 s on one H100."]}